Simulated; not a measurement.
{"formula": "Sc5Ge2As", "space_group": "I4/mcm", "property": "Bader charges", "method": {"name": "r²SCAN, with Bader's analysis of the density", "program": "our DFT code", "known_error": "In our tests on over 100 crystals, our DFT code's and VASP's mean charges of an element differed by 0.01 e in the median, and by about 0.3 e at most, in perchlorates, where our DFT code's match a calculation with all the electrons."}, "notes": ["Sites are numbered by element in the order of the structure's list, and are given only where an element's atoms differ by 0.05 e or more.", "A Bader charge is not an oxidation state: in a salt it's usually smaller, and in an alloy it also counts how the atoms share the space.", "Our own script averages the atoms' charges, and gives any maximum of the density on a bond between two like atoms of a non-metal or metalloid to those atoms.", "Electrons between the atoms, as in an electride, count as an atom's unless the density has a maximum there.", "The remaining notes are on the crystal's structure and ground state.", "r²SCAN can give a metal moments that are too large, or that the real one lacks, and can choose the wrong order."], "values": {"mean_charges_e": {"Sc": 1.31, "Ge": -2.04, "As": -2.13}, "charges_of_unlike_sites_e": {"Sc1": 1.4, "Sc2": 1.28}, "mean_basin_volumes_Å3": {"Sc": 13.5, "Ge": 28.3, "As": 33.4}, "electrons_outside_the_atoms_per_formula_unit": 0.33}, "structure": {"cell": {"a": 7.154, "c": 12.525}, "sites": [["Sc", "4c", 0, 0, 0], ["Sc", "16l", 0.1614, 0.6614, 0.1474], ["Ge", "8h", 0.3594, 0.8594, 0], ["As", "4a", 0, 0, 0.25]], "relaxed_in": "r²SCAN", "starting_structure": "a guess, made by putting other elements into a known structure and scaling its cell"}, "ground_state": {"method": "r²SCAN", "program": "our DFT code", "energy_above_hull_meV_per_atom": 102, "magnetic_order": "ferromagnetic"}, "notes_on_the_results": {"notes": ["The density has maxima away from the nuclei, whose 0.33 electrons per formula unit belong to no atom."]}, "run_times": {"this_property": ["Our DFT code, r²SCAN single point with Bader charges (16 atoms, 288 k-points, spin-polarised): 54 s on 16 vCPUs (Intel Xeon)."]}}